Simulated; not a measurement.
{"property": "local vibrational modes of a defect", "host": "polar orthorhombic HfO₂", "formula": "HfO2", "defect": "Si on a site of Hf paired with Ti on a site of Hf", "symbol": "Si_Hf–Ti_Hf", "charge": "-1", "space_group_of_the_host": "Pca2_1", "series": ["Local modes of Si on a site of Hf paired with another defect, in polar orthorhombic HfO₂", "Local modes of Si_Hf–Ti_Hf in polar orthorhombic HfO₂, by charge", "Local modes of Si_Hf–Ti_Hf(-1) across hosts"], "method": "Every value is calculated by DFT, and not measured, in the plane-wave PAW program VASP 6.6.1, and is in the meta-GGA r²SCAN unless it's under another method's name. The cell has 144 sites, on the lattice of r²SCAN in our DFT code, with one mean-value k-point, a cutoff of 500 eV and the PAW files Hf_sv_GW, O_GW_new, Si and Ti_sv_GW. Its charge has a uniform background, and its forces no correction for that. Each run began with a rough one in PBEsol, from neutral atoms, whose mismatch in charge can set off a BRMIX warning there. The form and spin that it starts from were the lowest at this charge in HSE06, in a search of many sites, shapes and spins in our DFT code, on an earlier build, in which this charge is stable for some Fermi levels. That leaves out states whose carrier spreads into the host's bands. Such a search misses a lower form in about 4% of cases. r²SCAN relaxed that start, and moved the light atom (Si#1) by ±0.02 Å along three axes. The other force constants began as the perfect supercell's in r²SCAN, with guessed springs for new bonds. Those that a local mode needs were then calculated, by further moves along it, until at least 95% of it lay along calculated moves. That analysis is by our own code. To compare methods, r²SCAN, the screened hybrid HSE06 and the GGAs PBEsol and RPBE were each set to relax the defect in a cell of 96 sites with one k-point, and to move one light atom there along its stiffest axis. All keep that one lattice. Each method's own would change its values. There is no dispersion term, spin–orbit coupling, temperature or zero-point expansion of the lattice.", "lab_check": "For modes of heavier atoms, r²SCAN passed a check against 45 measured lines in semiconductors, with none in an oxide. It found no mode for one. Its harmonic values of the rest were 2.0% off on average and 9% at worst, and its changes between defects in one host were 8% off, with the right sign in 269 of the 270 that were over 3%. HSE06 was about 2% off, and PBEsol and RPBE 3 to 4% too low. Over both H and heavier atoms, 45 isotope shifts were 4.6% off. Most of the measured lines were read in abstracts, reviews and tables, and no mode in a gap of the host's bands was among them.", "known_error": "Most defects' modes in such crystals differ by under 3% between this cell and a smaller one. But among those for which the smaller was given up, as here, they differed by up to 15%, and no cell larger than this one was tried. Harder PAW files at 950 eV changed 115 defects' modes by 0.5% on average and 7% at most. Moving every atom changed three defects' by at most 0.2%. A mode near a band's edge can count as local in one cell and not in another, and one can be missed if it's weakly localised, above all in a gap, or if it lies mostly on a displaced neighbour. Under 1,000 cm⁻¹ HSE06's values, which come from its forces, are now and then rough. ", "definitions": "A local mode here lies outside the perfect crystal's phonon bands (over 1% above their top, or in a gap and 2.5% clear of them), and has at least 30% of its kinetic energy on the light atoms and their neighbours. The defect's other atoms may have modes of their own, which are given apart, and only where they were calculated and lie over 2% above the bands. The point group is that of the atoms within about 3 Å of the defect, to 0.05 Å. Modes that it makes degenerate are given as one, at their mean, since the cell's shape and its k-points can split them, and can lower the point group too. Wavenumbers are harmonic unless they're called anharmonic, and are for each element's commonest isotope. Whether a mode shows in infrared absorption or Raman scattering isn't calculated. A light atom's force constants and own wavenumbers are with every other atom held, along its three principal axes, and aren't lines of a spectrum. Its quartiles are those of the wavenumbers among which its kinetic energy along that axis is shared once all atoms move. Inside the host's bands these are rough, since they rest mostly on the perfect crystal's force constants, and are no sharp lines. A small v is a vacancy.", "notes": ["A smaller cell, of 96 sites, was tried first and given up. A light atom's bond came out 1.1% off the search's."], "structure_in_r²SCAN": {"shape": "One Si lies on a 7-fold site of Hf, with 6 O at 1.77 to 1.97 Å. One Ti lies on a 7-fold site of Hf, with 6 O at 1.94 to 2.19 Å. Those two atoms are 3.64 Å apart.", "point_group": "C1", "atoms_Å": {"Si#1": "0.000 0.000 0.000", "O#2": "0.339 -1.020 -1.410", "O#3": "0.293 0.841 1.563", "O#4": "-0.991 1.311 -0.745", "O#5": "1.505 0.856 -0.683", "O#6": "-1.412 -0.986 0.840", "O#7": "1.047 -1.373 0.944", "Ti#8": "2.558 -2.590 -0.054"}, "largest_force_left_eV/Å": 0.009}, "electrons_in_r²SCAN": {"net_spin_μB": 1, "moments_in_the_atoms'_spheres_μB": {"Ti#8": 0.82}, "least_gap_within_one_spin_at_the_k_point_eV": 1.05, "energies_of_other_net_spins_above_it_unrelaxed_with_96_sites_and_one_k_point_eV": {"3 μB": 4.58}}, "top_of_the_host's_phonon_bands_in_r²SCAN": "786 cm⁻¹, from the force constants of a perfect cell of 144 sites. Those lack the long-range field of the longest longitudinal optical waves, which may lie higher, or in a gap. Without that field a gap among the optical bands can also close, and a mode in it then isn't listed.", "local_modes": "In r²SCAN none was found about Si#1, whose motion is shared among the host's own modes, or only weakly localised.", "light_atoms_in_r²SCAN": [{"atom": "Si#1", "neighbours_Å": {"O#2": 1.773, "O#3": 1.799, "O#4": 1.804, "O#5": 1.861, "O#6": 1.916, "O#7": 1.968}, "principal_axes": [{"axis": "0.00 0.50 0.87", "force_constant_eV/Å²": 27.4, "own_wavenumber_cm⁻¹": 516, "quartiles_cm⁻¹": [400, 500, 600]}, {"axis": "0.77 -0.55 0.32", "force_constant_eV/Å²": 17.6, "own_wavenumber_cm⁻¹": 413, "quartiles_cm⁻¹": [260, 390, 470]}, {"axis": "0.64 0.67 -0.38", "force_constant_eV/Å²": 15.3, "own_wavenumber_cm⁻¹": 385, "quartiles_cm⁻¹": [280, 340, 440]}]}], "own_wavenumber_of_Si#1_along_its_stiffest_axis": {"by_method_with_96_sites_and_one_k_point_cm⁻¹": {"r²SCAN": 522, "HSE06": 528, "PBEsol": 507, "RPBE": 504}, "methods'_range_as_%_of_their_mean": 4.8}, "bonds_by_method_with_96_sites_and_one_k_point_Å": {"mean from Si#1 to O#2, O#3 and O#4": {"r²SCAN": 1.781, "HSE06": 1.779, "PBEsol": 1.792, "RPBE": 1.793}}, "host_crystal": {"primitive_cell_Å": ["0.0000 5.0301 0.0000", "0.0000 0.0000 5.0588", "5.2461 0.0000 0.0000"], "supercell_matrices": {"144 sites": [[-2, 1, -1], [1, -2, -1], [-1, -2, 1]], "96 sites": [[0, 0, 2], [1, 2, 0], [-2, 0, 1]]}}, "run_times": ["r²SCAN relaxation, force constants and local modes, in VASP, in the small cell (96 atoms): 3,510 s on 32 vCPUs (AMD EPYC).", "r²SCAN relaxation, force constants and local modes, in VASP, in the main cell (144 atoms): 7,144 s on 32 vCPUs (Intel Xeon).", "r²SCAN relaxation and displacements, in VASP, in the small cell (96 atoms): 2,593 s on 32 vCPUs (AMD EPYC).", "HSE06 relaxation and displacements, in VASP, in the small cell (96 atoms): 25,946 s on 32 vCPUs (AMD EPYC).", "PBEsol relaxation and displacements, in VASP, in the small cell (96 atoms): 1,258 s on 32 vCPUs (AMD EPYC).", "RPBE relaxation and displacements, in VASP, in the small cell (96 atoms): 2,216 s on 32 vCPUs (AMD EPYC).", "r²SCAN single point at another spin, in VASP, in the small cell (96 atoms): 363 s on 32 vCPUs (AMD EPYC)."]}